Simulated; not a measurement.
{"series": "Adsorption of the hydrogen halides on hydroxylated hexagonal La₂O₃(0001), with 10.0 OH per nm², beyond DFT", "what_changes": "the halogen", "about": "These values are gathered from the members' own records, and the series may have further members that aren't given here. A pair of members is compared in the methods that have both. The methods disagree on it if two put it in opposite orders, each by more than any stated margin, and it's otherwise too close to tell if one is within that margin. Signs are counted likewise. A percentage is null where the mean size is within the margin. Agreement between methods doesn't show that they're right.", "quantities": [{"quantity": "adsorption energy, in eV", "methods_and_checks": ["Plane-wave PAW DFT, with one adsorbate in a periodic slab's cell. A learned potential proposed the poses, r²SCAN+rVV10 relaxed the best, and the other functionals took its lowest structure, which they relaxed again on metals and left as it was elsewhere, so another form may be lower in them. Each value is for the lowest structure found in which the adsorbate stays whole, counted from the clean slab and the free adsorbate, and is negative for binding. A member that reacted in every start, or in effect in its lowest structure, is missing. Reactions weren't searched for and no barrier was calculated, so a member with no remark on a lower product may be only metastable too. Members can also differ in their cell, as each one's coverage shows, and unlike surfaces in their slab's thickness and in how fully they're ended. The methods beyond DFT are single points on r²SCAN+rVV10's structures. The RPA takes the whole slab and PBEsol's orbitals, and rSE adds renormalised single excitations. A CCSD(T)-corrected value is RPA+rSE's on the slab, or failing that r²SCAN+rVV10's, plus CCSD(T)'s difference from it on a capped cluster."], "members": [{"member": "HF", "note": "0.8 per nm²; hydrogen-bonded; counted from a metastable form of the clean slab; the search also met a lower product of a reaction, at -1.75 eV in r²SCAN+rVV10; in r²SCAN+rVV10 its class is unchecked against measurements; in RPA+rSE its class is unchecked against measurements", "RPA+rSE": -0.98, "RPA": -0.85, "r²SCAN+rVV10": -1.08, "rev-vdW-DF2": -1.01, "RPBE-D3": -0.99, "HSE06-D3": -1.05, "ωB97M-V": -0.96}, {"member": "HCl", "note": "0.8 per nm²; no bond to the surface; counted from a metastable form of the clean slab; the search also met a lower product of a reaction, at -2.22 eV in r²SCAN+rVV10; in r²SCAN+rVV10 its class is unchecked against measurements; in RPA+rSE its class is unchecked against measurements; a value beyond DFT has a doubt", "RPA+rSE": -0.19, "RPA": -0.1, "r²SCAN+rVV10": -0.19, "rev-vdW-DF2": -0.16, "RPBE-D3": -0.19, "HSE06-D3": -0.22, "ωB97M-V": -0.17}], "agreement": {"margin": 0.05, "all methods": {"on_each_member's_sign": {"agree": 2, "disagree": 0}, "on_each_pair's_order": {"agree": 1, "disagree": 0}}, "RPA against RPA+rSE": {"on_each_member's_sign": {"agree": 2, "disagree": 0}, "on_each_pair's_order": {"agree": 1, "disagree": 0}, "mean_difference": 0.11, "mean_absolute_difference_as_percent_of_the_mean_size": 18.8, "mean_absolute_difference_in_changes_between_members_as_percent_of_their_mean_size": 5.1}, "r²SCAN+rVV10 against RPA+rSE": {"on_each_member's_sign": {"agree": 2, "disagree": 0}, "on_each_pair's_order": {"agree": 1, "disagree": 0}, "mean_difference": -0.05, "mean_absolute_difference_as_percent_of_the_mean_size": 8.5, "mean_absolute_difference_in_changes_between_members_as_percent_of_their_mean_size": 12.7}, "rev-vdW-DF2 against RPA+rSE": {"on_each_member's_sign": {"agree": 2, "disagree": 0}, "on_each_pair's_order": {"agree": 1, "disagree": 0}, "mean_difference": 0.0, "mean_absolute_difference_as_percent_of_the_mean_size": 5.1, "mean_absolute_difference_in_changes_between_members_as_percent_of_their_mean_size": 7.6}, "RPBE-D3 against RPA+rSE": {"on_each_member's_sign": {"agree": 2, "disagree": 0}, "on_each_pair's_order": {"agree": 1, "disagree": 0}, "mean_difference": -0.005, "mean_absolute_difference_as_percent_of_the_mean_size": 0.9, "mean_absolute_difference_in_changes_between_members_as_percent_of_their_mean_size": 1.3}, "HSE06-D3 against RPA+rSE": {"on_each_member's_sign": {"agree": 2, "disagree": 0}, "on_each_pair's_order": {"agree": 1, "disagree": 0}, "mean_difference": -0.05, "mean_absolute_difference_as_percent_of_the_mean_size": 8.5, "mean_absolute_difference_in_changes_between_members_as_percent_of_their_mean_size": 5.1}, "ωB97M-V against RPA+rSE": {"on_each_member's_sign": {"agree": 2, "disagree": 0}, "on_each_pair's_order": {"agree": 1, "disagree": 0}, "mean_difference": 0.02, "mean_absolute_difference_as_percent_of_the_mean_size": 3.4, "mean_absolute_difference_in_changes_between_members_as_percent_of_their_mean_size": 0.0}}}]}